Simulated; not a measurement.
{"series": "Adsorption of NH3 on NHx-ended nitrides, beyond DFT", "what_changes": "the nitride", "about": "These values are gathered from the members' own records, and the series may have further members that aren't given here. A pair of members is compared in the methods that have both. The methods disagree on it if two put it in opposite orders, each by more than any stated margin, and it's otherwise too close to tell if one is within that margin. Signs are counted likewise. A percentage is null where the mean size is within the margin. Agreement between methods doesn't show that they're right.", "quantities": [{"quantity": "adsorption energy, in eV", "methods_and_checks": ["Plane-wave PAW DFT, with one adsorbate in a periodic slab's cell. A learned potential proposed the poses, r²SCAN+rVV10 relaxed the best, and the other functionals took its lowest structure, which they relaxed again on metals and left as it was elsewhere, so another form may be lower in them. Each value is for the lowest structure found in which the adsorbate stays whole, counted from the clean slab and the free adsorbate, and is negative for binding. A member that reacted in every start, or in effect in its lowest structure, is missing. Reactions weren't searched for and no barrier was calculated, so a member with no remark on a lower product may be only metastable too. Members can also differ in their cell, as each one's coverage shows, and unlike surfaces in their slab's thickness and in how fully they're ended. The methods beyond DFT are single points on r²SCAN+rVV10's structures. The RPA takes the whole slab and PBEsol's orbitals, and rSE adds renormalised single excitations. A CCSD(T)-corrected value is RPA+rSE's on the slab, or failing that r²SCAN+rVV10's, plus CCSD(T)'s difference from it on a capped cluster."], "members": [{"member": "AlN(0001), with NH₂ on three in four of the top Al atoms and NH₃ on the rest", "note": "1.0 per nm²; hydrogen-bonded; in r²SCAN+rVV10 its class is unchecked against measurements; in RPA+rSE its class is unchecked against measurements", "RPA+rSE": -0.23, "RPA": -0.16, "r²SCAN+rVV10": -0.26, "rev-vdW-DF2": -0.24, "RPBE-D3": -0.22, "HSE06-D3": -0.25, "ωB97M-V": -0.24}, {"member": "β-Si₃N₄(0001) with 6.0 NH₂ and 6.0 NH per nm²", "note": "0.7 per nm²; hydrogen-bonded; in r²SCAN+rVV10 its class is unchecked against measurements; in CCSD(T) its class is unchecked against measurements", "CCSD(T)-corrected": -0.22, "RPA+rSE": -0.26, "RPA": -0.16, "r²SCAN+rVV10": -0.3, "rev-vdW-DF2": -0.24, "RPBE-D3": -0.31, "HSE06-D3": -0.29, "ωB97M-V": -0.27}, {"member": "TiN(111), with a full layer of NH in the places of the next N", "note": "1.1 per nm²; hydrogen-bonded; in r²SCAN+rVV10 its class is unchecked against measurements; in RPA its class is unchecked against measurements", "RPA": -0.16, "r²SCAN+rVV10": -0.23, "rev-vdW-DF2": -0.2, "vdW-DF2": -0.2}, {"member": "GaN(0001), with NH₂ on three in four of the top Ga atoms and NH₃ on the rest", "note": "1.0 per nm²; no bond to the surface; in r²SCAN+rVV10 its class is unchecked against measurements; in RPA+rSE its class is unchecked against measurements", "RPA+rSE": -0.27, "RPA": -0.21, "r²SCAN+rVV10": -0.29, "rev-vdW-DF2": -0.25, "RPBE-D3": -0.22, "HSE06-D3": -0.28, "ωB97M-V": -0.29}, {"member": "θ-TaN(0001), with a full layer of NH in the places of the next N", "note": "1.1 per nm²; hydrogen-bonded; in r²SCAN+rVV10 its class is unchecked against measurements; in RPA its class is unchecked against measurements", "RPA": -0.15, "r²SCAN+rVV10": -0.23, "rev-vdW-DF2": -0.19, "vdW-DF2": -0.2}], "agreement": {"margin": 0.05, "all methods": {"on_each_member's_sign": {"agree": 5, "disagree": 0}, "on_each_pair's_order": {"agree": 1, "disagree": 0, "too_close_to_tell": 9}}, "r²SCAN+rVV10 against RPA": {"on_each_member's_sign": {"agree": 5, "disagree": 0}, "on_each_pair's_order": {"agree": 1, "disagree": 0, "too_close_to_tell": 9}, "mean_difference": -0.094, "mean_absolute_difference_as_percent_of_the_mean_size": 56.0, "mean_absolute_difference_in_changes_between_members_as_percent_of_their_mean_size": null}, "rev-vdW-DF2 against RPA": {"on_each_member's_sign": {"agree": 5, "disagree": 0}, "on_each_pair's_order": {"agree": 1, "disagree": 0, "too_close_to_tell": 9}, "mean_difference": -0.056, "mean_absolute_difference_as_percent_of_the_mean_size": 33.3, "mean_absolute_difference_in_changes_between_members_as_percent_of_their_mean_size": null}, "RPA+rSE against RPA": {"on_each_member's_sign": {"agree": 3, "disagree": 0}, "on_each_pair's_order": {"agree": 0, "disagree": 0, "too_close_to_tell": 3}, "mean_difference": -0.0767, "mean_absolute_difference_as_percent_of_the_mean_size": 43.4, "mean_absolute_difference_in_changes_between_members_as_percent_of_their_mean_size": null}, "RPBE-D3 against RPA": {"on_each_member's_sign": {"agree": 3, "disagree": 0}, "on_each_pair's_order": {"agree": 0, "disagree": 0, "too_close_to_tell": 3}, "mean_difference": -0.0733, "mean_absolute_difference_as_percent_of_the_mean_size": 41.5, "mean_absolute_difference_in_changes_between_members_as_percent_of_their_mean_size": null}, "HSE06-D3 against RPA": {"on_each_member's_sign": {"agree": 3, "disagree": 0}, "on_each_pair's_order": {"agree": 0, "disagree": 0, "too_close_to_tell": 3}, "mean_difference": -0.0967, "mean_absolute_difference_as_percent_of_the_mean_size": 54.7, "mean_absolute_difference_in_changes_between_members_as_percent_of_their_mean_size": null}, "ωB97M-V against RPA": {"on_each_member's_sign": {"agree": 3, "disagree": 0}, "on_each_pair's_order": {"agree": 0, "disagree": 0, "too_close_to_tell": 3}, "mean_difference": -0.09, "mean_absolute_difference_as_percent_of_the_mean_size": 50.9, "mean_absolute_difference_in_changes_between_members_as_percent_of_their_mean_size": null}, "vdW-DF2 against RPA": {"on_each_member's_sign": {"agree": 2, "disagree": 0}, "on_each_pair's_order": {"agree": 0, "disagree": 0, "too_close_to_tell": 1}, "mean_difference": -0.045, "mean_absolute_difference_as_percent_of_the_mean_size": 29.0, "mean_absolute_difference_in_changes_between_members_as_percent_of_their_mean_size": null}}}]}